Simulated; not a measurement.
{"formula": "Pd8SiP2", "space_group": "C2/m", "property": "plasma frequency and Fermi velocity", "method": {"name": "r²SCAN", "program": "The DFT code and BoltzTraP2 26.3.1", "known_error": "In our tests on 28 metals, its plasma frequencies missed the measured ones by 13% in the median and were mostly too high, most of all in the magnets Fe and FeSn, at 1.7 and 2.6 times the measured."}, "notes": ["BoltzTraP2 interpolated the bands from 1014 irreducible k-points. The sums over the Fermi surface are at 300 K, without spin–orbit coupling. The plasma frequency is Drude's, unscreened. All electrons are taken to have one mean free path λ, which isn't calculated. Correlations that make electrons heavier are left out."], "values": {"plasma_frequency_eV": 4.24, "rms_fermi_velocity_1e5_m_per_s": 5.33, "resistivity_times_mean_free_path_1e-16_ohm_m2": 15.5, "lowest_plasma_frequency_eV": 3.39, "highest_plasma_frequency_eV": 4.69, "resistivity_times_mean_free_path_along_best_axis_1e-16_ohm_m2": 13.6, "resistivity_times_mean_free_path_along_worst_axis_1e-16_ohm_m2": 21.3}, "structure": {"cell": {"a": 14.422, "b": 4.037, "c": 5.839, "beta": 111.47}, "sites": [["Pd", "4i", 0.0895, 0, 0.4572], ["Pd", "4i", 0.1767, 0, 0.9752], ["Pd", "4i", 0.3045, 0, 0.6798], ["Pd", "4i", 0.4648, 0, 0.1936], ["Si", "2a", 0, 0, 0], ["P", "4i", 0.327, 0, 0.3128]], "relaxed_in": "r²SCAN", "starting_structure": "a guess, made by putting other elements into a known structure and scaling its cell"}, "ground_state": {"method": "r²SCAN", "program": "dft", "energy_above_hull_meV_per_atom": 42, "magnetic_order": "none"}, "notes_on_the_results": {"notes": ["The plasma frequency is 4.69 eV along b, 4.51 along c and 3.39 normal to the bc plane, with a root mean square of 4.24. On their own k-mesh, these sums have 0.35 states per eV and atom at the Fermi level.", "The resistivity times λ is 13.6 × 10⁻¹⁶ Ω m² at 2° from c, 13.8 along b and 21.3 at 2° from the normal to the bc plane, with a harmonic mean of 15.5."]}, "run_times": {"this_property": ["r²SCAN single point with band energies, 5 runs (11 atoms, 336 k-points): from 12 s (bands at 137 k-points) to 24 s (bands at 1,014 k-points) on 16 vCPUs (AMD EPYC), summing to 90 s.", "BoltzTraP2, band interpolation and Boltzmann transport, 3 runs (11 atoms): from 6 s (4 bands, 137 irreducible k-points) to 8 s (5 bands, 1,014 irreducible k-points) on 4 vCPUs (AMD EPYC), summing to 20 s.", "Together these used 25 vCPU-minutes."]}}